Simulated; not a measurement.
{"series": "Wet etching by peracetic acid with HF, as an oxidant, with 3 further water molecules: Ge(SiH₃)–SiH₃, with H or OH on the centre", "what_changes": "the number of OH groups on the centre", "about": "These values are gathered from the members' own records, and the series may have further members that aren't given here. A pair of members is compared in the methods that have both. The methods disagree on it if two put it in opposite orders, each by more than any stated margin, and it's otherwise too close to tell if one is within that margin. Signs are counted likewise. A percentage is null where the mean size is within the margin. Agreement between methods doesn't show that they're right.", "quantities": [{"quantity": "the free-energy barrier at 25 °C, in kJ/mol, as the largest rise from the separate reactants, their complex or an intermediate", "methods_and_checks": ["Each cluster is a free molecule, whose name gives the bond that breaks after a dash, or as atoms 1 and 2 of its SMILES, and one step's rate isn't a film's etch rate. The functionals' values are def2-TZVPD single points by PySCF 2.15.1, in SMD water unless another continuum is named, on B3LYP-D4's structures, which a learned potential proposed, and with B3LYP-D4's vibrations. Any CCSD(T) is Psi4 1.11's DLPNO, with MP2's correction to the basis limit and ωB97M-V's solvation. The separate reactants are the cluster alone, and the etchant with its waters, each at 1 mol/L but for water, which is pure. Every method's barrier is along the path whose top is the lowest found by ωB97M-V, though it may start from a minimum beside that path, and every method's highest free energy is on that same path, which needn't be the lowest by the other methods. These calculations missed their check against measurements. ωB97M-V's barriers are 13 kJ/mol (17%) off on average for molecules in water, and order 49 of 53 clearly different pairs rightly, but its differences are about as far off as the measured ones are large. Against films' etch rates it's 27 kJ/mol (30%) off for Si, Ge and their compounds, and 44 (54%) too low for metals' oxides. It orders only 24 of 35 clear pairs of films rightly, and wrongly makes nitride faster than silica in dilute HF, and Ge slower than Si in H₂O₂.", "In our oxidations by peroxides, ωB97M-V is on average 14 kJ/mol (about 12% of the barrier) above CCSD(T) at 100 highest saddles whose O–O is over 1.7 Å, by up to 49, but on average level with it at 292 shorter ones. So a barrier with a long O–O is probably too high, and its choice between two mechanisms with unlike O–O lengths is unreliable.", "The products' complex is the lowest oxidised form that was found, which may lie further steps beyond the last saddle.", "The etchant's parts start together, and the cost of bringing them together from a dilute bath is left out."], "members": [{"member": "GeH₂(SiH₃)–SiH₃", "note": "Oxidation in one step. Its zero leaves out the coming together of C₂H₄O₃ and HF from a dilute bath, whose free energy is +7 kJ/mol by ωB97M-V at 1 mol/L, from three waters round each.", "ωB97M-V": 111.1, "PBE0-D3(BJ)": 97.4, "r²SCAN-D4": 71.1, "LC-ωPBE-D3(BJ)": 128.9, "ωB97M-V in C-PCM": 117.7}, {"member": "GeH(SiH₃)(OH)–SiH₃", "note": "Oxidation in several steps. Its zero leaves out the coming together of C₂H₄O₃ and HF from a dilute bath, whose free energy is +7 kJ/mol by ωB97M-V at 1 mol/L, from three waters round each.", "ωB97M-V": 81.1, "PBE0-D3(BJ)": 66.3, "r²SCAN-D4": 54.7, "LC-ωPBE-D3(BJ)": 99.4, "ωB97M-V in C-PCM": 83.5}, {"member": "Ge(SiH₃)(OH)₂–SiH₃", "note": "Oxidation in several steps. Its zero leaves out the coming together of C₂H₄O₃ and HF from a dilute bath, whose free energy is +7 kJ/mol by ωB97M-V at 1 mol/L, from three waters round each.", "ωB97M-V": 78.8, "PBE0-D3(BJ)": 76.1, "LC-ωPBE-D3(BJ)": 87.2, "ωB97M-V in C-PCM": 84.8}]}, {"quantity": "the path's highest free energy above the separate reactants at 25 °C, in kJ/mol", "methods_and_checks": ["Each cluster is a free molecule, whose name gives the bond that breaks after a dash, or as atoms 1 and 2 of its SMILES, and one step's rate isn't a film's etch rate. The functionals' values are def2-TZVPD single points by PySCF 2.15.1, in SMD water unless another continuum is named, on B3LYP-D4's structures, which a learned potential proposed, and with B3LYP-D4's vibrations. Any CCSD(T) is Psi4 1.11's DLPNO, with MP2's correction to the basis limit and ωB97M-V's solvation. The separate reactants are the cluster alone, and the etchant with its waters, each at 1 mol/L but for water, which is pure. Every method's barrier is along the path whose top is the lowest found by ωB97M-V, though it may start from a minimum beside that path, and every method's highest free energy is on that same path, which needn't be the lowest by the other methods. These calculations missed their check against measurements. ωB97M-V's barriers are 13 kJ/mol (17%) off on average for molecules in water, and order 49 of 53 clearly different pairs rightly, but its differences are about as far off as the measured ones are large. Against films' etch rates it's 27 kJ/mol (30%) off for Si, Ge and their compounds, and 44 (54%) too low for metals' oxides. It orders only 24 of 35 clear pairs of films rightly, and wrongly makes nitride faster than silica in dilute HF, and Ge slower than Si in H₂O₂.", "In our oxidations by peroxides, ωB97M-V is on average 14 kJ/mol (about 12% of the barrier) above CCSD(T) at 100 highest saddles whose O–O is over 1.7 Å, by up to 49, but on average level with it at 292 shorter ones. So a barrier with a long O–O is probably too high, and its choice between two mechanisms with unlike O–O lengths is unreliable.", "The products' complex is the lowest oxidised form that was found, which may lie further steps beyond the last saddle.", "The etchant's parts start together, and the cost of bringing them together from a dilute bath is left out."], "members": [{"member": "GeH₂(SiH₃)–SiH₃", "ωB97M-V": 111.1, "PBE0-D3(BJ)": 97.4, "r²SCAN-D4": 71.1, "LC-ωPBE-D3(BJ)": 128.9, "ωB97M-V in C-PCM": 117.7}, {"member": "GeH(SiH₃)(OH)–SiH₃", "ωB97M-V": 81.1, "PBE0-D3(BJ)": 66.3, "r²SCAN-D4": 54.7, "LC-ωPBE-D3(BJ)": 99.4, "ωB97M-V in C-PCM": 83.5}, {"member": "Ge(SiH₃)(OH)₂–SiH₃", "ωB97M-V": 78.8, "PBE0-D3(BJ)": 76.1, "LC-ωPBE-D3(BJ)": 87.2, "ωB97M-V in C-PCM": 84.8}]}]}